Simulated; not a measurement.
{"material": "P3₁21 Te(10-10) on F-43m SiC(110)", "family": "junctions of semiconductors and insulators", "design": {"substrate": "SiC", "film": "Te", "fit": 1}, "method": "One abrupt interface between two stoichiometric slabs in vacuum, at 0 K, with the film strained to the substrate. Indices are on the axes of each space group's standard setting. Each crystal was relaxed beforehand in r²SCAN+rVV10 in VASP. The learned potential PET-MAD ranked its faces and endings, and with D3 chose the arrangement, and but for magnetic metals and some other magnets set the film's thinning and inner displacements and each slab's far face, which DFT holds as they are. r²SCAN+rVV10 in our DFT code (PAW, 480 eV, dipole correction) relaxed up to 6 Å on each side of the interface, and the same atoms of each slab alone, for up to three pairs of endings. The values are those of the pair with the highest work of separation less the cost of its two cuts, which is the potential's less what the bare slabs gain in DFT. Band edges are those of the unstrained bulk crystals in HSE06, plus any spin–orbit shift from r²SCAN in VASP, lined up by the atoms' potentials in each slab's middle, and followed to the interface along any field there.", "check_against_measurements": {"summary": "The valence offsets were compared with published measurements on 103 pairs, whatever face was measured, and the conduction offsets on 40, many of them derived from measured gaps. They were 0.91 and 0.93 eV off (root mean square). Half of the valence offsets were within 0.38 eV, but 19 missed by over 1 eV, and the worst by 3.9 eV. Sorted afterwards, those with a face that is said to be made neutral by a partly filled plane, or with a warning of a field, did no better than predicting no change, and those with a gap of over 6 eV were about 1.2 eV off. The work and the dipole are unchecked. About a fifth of the library was added after this comparison: most of its magnets, ordered alloys and semimetals, every crystal of over 24 atoms, and those with Pr, Nd or a noble gas.", "properties": {"valence offset": {"bar": "missed, with a mean error in a change of 0.92 eV, against a bar of 0.35 and 1.76 for predicting no change", "least_change_taken_as_resolved": "0.95 eV"}, "conduction offset": {"bar": "missed, with a mean error in a change of 0.70 eV, against a bar of 0.35 and 1.42 for predicting no change", "least_change_taken_as_resolved": "0.95 eV"}}}, "known_limit": "Our DFT code often warns that a k-mesh, which is shifted off Γ, lacks the crystal's symmetry. For 107 bulk crystals with that warning, the HSE06 gaps were within 0.1 eV of VASP's. Its effect on the slabs is untested.", "warnings": ["Nothing tests how far the two crystals would react in time, or whether this interface could be grown. Other faces, endings or oxygen contents can give very different values."], "caution": "Some of these results are doubtful; see the notes after them.", "substrate": {"formula": "SiC", "space_group": "F-43m", "lattice_lengths_A": [4.35, 4.35, 4.35], "face": "(110)", "cells_in_the_ending": 1, "outer_planes_before_relaxing": "SiC, SiC at 1.5 Å", "on_the_relaxed_bare_face": "each element's outermost atom lies at a depth of 0.0 Å for C and 0.2 Å for Si", "hse06_gap_eV": 2.22, "r2scan_rvv10_gap_without_spin_orbit_coupling_eV": 1.68, "spin_orbit_coupling_included": false, "bare_ionisation_energy_eV": 6.72, "bare_electron_affinity_eV": 4.49}, "film": {"formula": "Te", "space_group": "P3_121", "lattice_lengths_A": [4.467, 4.467, 5.95], "face": "(10-10)", "cells_in_the_ending": 1, "outer_planes_before_relaxing": "Te, Te at 1.0 Å, Te at 2.1 Å", "note": "The lattice lengths are the unstrained crystal's, and the bare levels the strained film's.", "hse06_gap_eV": 0.41, "r2scan_rvv10_gap_without_spin_orbit_coupling_eV": 0.34, "spin_orbit_coupling_included": true, "bare_ionisation_energy_eV": 4.73, "bare_electron_affinity_eV": 4.31}, "fit": "1 cell of Te(10-10) on 2 of SiC(110), with [1-210] along [001], in 26.8 Å² and 66 atoms; the film is strained by +3.4% and −2.6% in the plane and −1.3% along its normal", "values": {"valence_offset_eV": 1.75, "conduction_offset_eV": -0.06, "work_of_separation_J_per_m2": 1.53, "shortest_distance_across_A": 2.22, "interface_dipole_eV": -0.24, "alignment": "between types I and II, as the two conduction edges are nearly level"}, "standard_errors": {}, "definitions": {"valence_offset_eV": "The film's valence edge less the substrate's.", "conduction_offset_eV": "The film's conduction edge less the substrate's.", "work_of_separation_J_per_m2": "The energy to part the interface into two relaxed slabs, with the film still strained.", "shortest_distance_across_A": "The shortest distance between an atom of the substrate and one of the film.", "interface_dipole_eV": "How far joining raises the film's levels against the substrate's, from where a common vacuum level puts them."}, "search": ["the learned potential PET-MAD, with D3's dispersion, relaxed 32 placings, and has a work of separation of 1.52 J/m² for this one", "SiC ends, before relaxing and in one cell of its face, in SiC, SiC at 1.5 Å", "Te ends, before relaxing and in one cell of its face, in Te, Te at 1.0 Å, Te at 2.1 Å", "Te is chiral, and the search may have laid it in either hand"], "other_endings": [], "bonding": "shortest distance across 2.22 Å (Te–C, the film's atom first); contacts within 1.17 times their covalent radii and 0.7 Å of both atoms' shortest: Te–C 3.7 per nm² at 2.22 Å, Te–Si 7.5 per nm² at 2.54–2.73 Å", "structure": {"cell_A": [[0.0, 4.35, 0.0], [-6.152, 0.0, 0.0], [0.0, 0.0, 53.76]], "symbols": "Si C Si C Si C Si C Si C Si C Si C Si C Si C Si C Si C Si C Si C Si C Si C Si C Si C Si C Si C Si C Si C Si C Si C Si C Te Te Te Te Te Te Te Te Te Te Te Te Te Te Te Te Te Te", "substrate_atoms": 48, "positions_from_the_learned_potential_A": [[-1.54, 1.95, 7.01], [-3.08, 1.13, 6.77], [-3.08, 0.0, 8.24], [-1.54, 3.29, 8.28], [-1.54, 2.17, 9.85], [-3.08, 1.08, 9.82], [-3.08, 0.0, 11.36], [-1.54, 3.27, 11.36], [-1.54, 2.18, 12.9], [-3.08, 1.09, 12.9], [-3.08, 0.0, 14.44], [-1.54, 3.26, 14.44], [-1.54, 2.18, 15.98], [-3.08, 1.09, 15.98], [-3.08, 0.0, 17.51], [-1.54, 3.26, 17.51], [-1.54, 2.17, 19.04], [-3.08, 1.09, 19.07], [-3.08, 0.0, 20.61], [-1.55, 3.27, 20.58], [-1.54, 2.16, 22.08], [-3.07, 1.07, 22.22], [-3.12, 4.21, 23.75], [-1.47, 3.26, 23.61], [-4.62, 1.95, 7.01], [-0.0, 1.13, 6.77], [-0.0, 0.0, 8.24], [-4.62, 3.29, 8.28], [-4.62, 2.17, 9.85], [-0.0, 1.08, 9.82], [-0.0, 0.0, 11.36], [-4.62, 3.27, 11.36], [-4.61, 2.18, 12.9], [0.0, 1.09, 12.9], [-6.15, 0.0, 14.44], [-4.61, 3.26, 14.44], [-4.61, 2.18, 15.98], [-6.15, 1.09, 15.98], [-6.15, 0.0, 17.51], [-4.61, 3.26, 17.51], [-4.61, 2.17, 19.05], [-6.15, 1.09, 19.04], [-6.14, 4.34, 20.55], [-4.61, 3.26, 20.59], [-4.61, 2.2, 22.16], [-0.0, 1.13, 22.04], [-6.14, 0.02, 23.5], [-4.69, 3.31, 23.64], [-6.14, 0.76, 46.99], [-4.07, 2.43, 46.11], [-2.02, 0.71, 45.03], [-6.05, 2.88, 43.15], [-3.97, 0.24, 42.16], [-1.92, 2.87, 41.15], [-6.02, 0.7, 39.34], [-3.97, 2.42, 38.34], [-1.92, 0.7, 37.33], [-6.02, 2.88, 35.52], [-3.97, 0.24, 34.52], [-1.92, 2.87, 33.52], [-6.02, 0.7, 31.71], [-3.97, 2.42, 30.71], [-1.27, 0.2, 29.4], [-5.15, 3.16, 28.36], [-2.97, 0.85, 26.09], [-0.57, 2.02, 25.24]], "relaxed_positions_A": [[-1.54, 1.95, 7.01], [-3.08, 1.13, 6.77], [-3.08, 0.0, 8.24], [-1.54, 3.29, 8.28], [-1.54, 2.17, 9.85], [-3.08, 1.08, 9.82], [-3.08, 0.0, 11.36], [-1.54, 3.27, 11.36], [-1.54, 2.18, 12.9], [-3.08, 1.09, 12.9], [-3.08, 0.0, 14.44], [-1.54, 3.26, 14.44], [-1.54, 2.18, 15.98], [-3.08, 1.09, 15.98], [-3.08, 0.0, 17.51], [-1.54, 3.26, 17.51], [-1.54, 2.18, 19.05], [-3.07, 1.09, 19.07], [-3.08, 0.0, 20.62], [-1.54, 3.27, 20.59], [-1.54, 2.16, 22.1], [-3.06, 1.07, 22.22], [-3.1, 4.22, 23.78], [-1.46, 3.26, 23.63], [-4.62, 1.95, 7.01], [-0.0, 1.13, 6.77], [-0.0, 0.0, 8.24], [-4.62, 3.29, 8.28], [-4.62, 2.17, 9.85], [-0.0, 1.08, 9.82], [-0.0, 0.0, 11.36], [-4.62, 3.27, 11.36], [-4.61, 2.18, 12.9], [0.0, 1.09, 12.9], [-6.15, 0.0, 14.44], [-4.61, 3.26, 14.44], [-4.61, 2.18, 15.98], [-6.15, 1.09, 15.98], [-6.15, 0.0, 17.51], [-4.61, 3.26, 17.51], [-4.61, 2.18, 19.05], [-6.15, 1.09, 19.04], [-6.14, 4.34, 20.56], [-4.6, 3.25, 20.59], [-4.61, 2.19, 22.17], [0.0, 1.12, 22.05], [-6.13, 0.02, 23.51], [-4.68, 3.3, 23.67], [-6.23, 0.78, 47.06], [-4.17, 2.46, 46.18], [-2.12, 0.74, 45.09], [-6.14, 2.9, 43.21], [-4.07, 0.27, 42.23], [-2.02, 2.9, 41.22], [-6.12, 0.73, 39.41], [-4.07, 2.44, 38.41], [-2.02, 0.72, 37.4], [-6.12, 2.9, 35.59], [-4.07, 0.27, 34.59], [-2.02, 2.9, 33.58], [-6.12, 0.73, 31.77], [-4.07, 2.44, 30.77], [-1.37, 0.24, 29.51], [-5.25, 3.11, 28.45], [-2.97, 0.87, 26.11], [-0.54, 2.04, 25.25]], "largest_force_eV_per_A": 0.017}, "notes_on_the_results": {"warnings": ["The joined cell has rearranged, moving an atom of Te in Te by 1.8 Å, and another search could end elsewhere.", "The crystals have begun to react or mix, and the values include that. These atoms have lost at least half of their shortest bonds to their own crystal, and are bonded to the other: 1 Te of Te (from Te to Si)."]}, "run_times": ["structure search with the learned potential PET-MAD and D3 (66 atoms): 168 s on 16 vCPUs (AMD EPYC).", "r²SCAN+rVV10 potentials and edges of a bulk crystal in our DFT code, 2 runs (2 to 3 atoms): 4 to 6 s each on 16 vCPUs (AMD EPYC, Intel Xeon).", "HSE06 band edges of a bulk crystal in our DFT code, 2 runs (2 to 3 atoms): 7 to 8 s each on 16 vCPUs (AMD EPYC, Intel Xeon).", "r²SCAN+rVV10 relaxation of a slab in our DFT code, 3 runs (18 to 66 atoms): 25 to 224 s each on 16 vCPUs (AMD EPYC).", "r²SCAN+rVV10 single point of a slab in our DFT code, 3 runs (18 to 66 atoms): 12 to 65 s each on 16 vCPUs (AMD EPYC)."]}